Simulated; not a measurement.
{"material": "Pmn2₁ Cu₂MgSiS₄(010) on C2/c BiVO₄(110)", "family": "junctions of semiconductors and insulators", "design": {"substrate": "BiVO4", "film": "Cu2MgSiS4", "fit": 1}, "method": "One abrupt interface between two stoichiometric slabs in vacuum, at 0 K, with the film strained to the substrate. Indices are on the axes of each space group's standard setting. Each crystal was relaxed beforehand in r²SCAN+rVV10 in VASP. The learned potential PET-MAD ranked its faces and endings, and with D3 chose the arrangement, and but for magnetic metals and some other magnets set the film's thinning and inner displacements and each slab's far face, which DFT holds as they are. r²SCAN+rVV10 in our DFT code (PAW, 480 eV, dipole correction) relaxed up to 6 Å on each side of the interface, and the same atoms of each slab alone, for up to three pairs of endings. The values are those of the pair with the highest work of separation less the cost of its two cuts, which is the potential's less what the bare slabs gain in DFT. Band edges are those of the unstrained bulk crystals in HSE06, plus any spin–orbit shift from r²SCAN in VASP, lined up by the atoms' potentials in each slab's middle, and followed to the interface along any field there.", "check_against_measurements": {"summary": "The valence offsets were compared with published measurements on 103 pairs, whatever face was measured, and the conduction offsets on 40, many of them derived from measured gaps. They were 0.91 and 0.93 eV off (root mean square). Half of the valence offsets were within 0.38 eV, but 19 missed by over 1 eV, and the worst by 3.9 eV. Sorted afterwards, those with a face that is said to be made neutral by a partly filled plane, or with a warning of a field, did no better than predicting no change, and those with a gap of over 6 eV were about 1.2 eV off. The work and the dipole are unchecked. About a fifth of the library was added after this comparison: most of its magnets, ordered alloys and semimetals, every crystal of over 24 atoms, and those with Pr, Nd or a noble gas.", "properties": {"valence offset": {"bar": "missed, with a mean error in a change of 0.92 eV, against a bar of 0.35 and 1.76 for predicting no change", "least_change_taken_as_resolved": "0.95 eV"}, "conduction offset": {"bar": "missed, with a mean error in a change of 0.70 eV, against a bar of 0.35 and 1.42 for predicting no change", "least_change_taken_as_resolved": "0.95 eV"}}}, "warnings": ["Nothing tests how far the two crystals would react in time, or whether this interface could be grown. Other faces, endings or oxygen contents can give very different values."], "caution": "Some of these results are doubtful; see the notes after them.", "substrate": {"formula": "BiVO4", "space_group": "C2/c", "lattice_lengths_A": [7.231, 11.564, 5.11], "face": "(110)", "cells_in_the_ending": 1, "outer_planes_before_relaxing": "BiO, O at 0.4 Å, O at 0.8 Å, VO at 1.3 Å", "on_the_relaxed_bare_face": "each element's outermost atom lies at a depth of 0.0 Å for O, 0.2 Å for Bi and 1.1 Å for V", "hse06_gap_eV": 3.14, "r2scan_rvv10_gap_without_spin_orbit_coupling_eV": 2.34, "spin_orbit_coupling_included": true, "bare_ionisation_energy_eV": 6.61, "bare_electron_affinity_eV": 3.48}, "film": {"formula": "Cu2MgSiS4", "space_group": "Pmn2_1", "lattice_lengths_A": [7.507, 6.385, 6.154], "face": "(010)", "cells_in_the_ending": 1, "outer_planes_before_relaxing": "Cu₂S₂, MgSiS at 1.0 Å, S at 1.3 Å", "on_the_relaxed_bare_face": "each element's outermost atom lies at a depth of 0.0 Å for S, 0.6 Å for Cu, 1.0 Å for Si and 1.1 Å for Mg", "note": "The lattice lengths are the unstrained crystal's, and the bare levels the strained film's.", "hse06_gap_eV": 3.11, "r2scan_rvv10_gap_without_spin_orbit_coupling_eV": 2.24, "spin_orbit_coupling_included": true, "bare_ionisation_energy_eV": 6.01, "bare_electron_affinity_eV": 2.9}, "fit": "2 cells of Cu₂MgSiS₄(010) on 3 of BiVO₄(110), with [10-1] along [1-1-2], in 96.9 Å² and 240 atoms; the film is strained by +2.8% and +2.1% in the plane and −2.1% along its normal", "values": {"valence_offset_eV": 1.2, "conduction_offset_eV": 1.17, "work_of_separation_J_per_m2": 0.39, "shortest_distance_across_A": 1.99, "interface_dipole_eV": 0.6, "alignment": "staggered (type II), with the lower conduction edge in BiVO₄ and the higher valence edge in Cu₂MgSiS₄"}, "standard_errors": {}, "definitions": {"valence_offset_eV": "The film's valence edge less the substrate's.", "conduction_offset_eV": "The film's conduction edge less the substrate's.", "work_of_separation_J_per_m2": "The energy to part the interface into two relaxed slabs, with the film still strained.", "shortest_distance_across_A": "The shortest distance between an atom of the substrate and one of the film.", "interface_dipole_eV": "How far joining raises the film's levels against the substrate's, from where a common vacuum level puts them."}, "search": ["the learned potential PET-MAD, with D3's dispersion, relaxed 32 placings, and has a work of separation of 0.46 J/m² for this one", "BiVO₄ ends, before relaxing and in one cell of its face, in BiO, O at 0.4 Å, O at 0.8 Å, VO at 1.3 Å", "Cu₂MgSiS₄ ends, before relaxing and in one cell of its face, in Cu₂S₂, MgSiS at 1.0 Å, S at 1.3 Å"], "other_endings": [], "bonding": "shortest distance across 1.99 Å (Cu–O, the film's atom first); contacts within 1.17 times their covalent radii and 0.7 Å of both atoms' shortest: Cu–O 3.1 per nm² at 1.99–2.06 Å", "structure": {"cell_A": [[-7.665, 6.323, 0.0], [-7.666, -6.323, 0.0], [0.0, 0.0, 50.4]], "symbols": "Bi O O O V O O V O O O Bi Bi O O O V O O V O O O Bi Bi O O O V O O V O O O Bi Bi O O O V O O V O O O Bi Bi O O O V O O V O O O Bi Bi O O O V O O V O O O Bi Bi O O O V O O V O O O Bi Bi O O O V O O V O O O Bi Bi O O O V O O V O O O Bi Bi O O O V O O V O O O Bi Bi O O O V O O V O O O Bi Bi O O O V O O V O O O Bi S S Cu Cu S Si Mg S S Mg Si S Cu Cu S S S S Cu Cu S Si Mg S S Mg Si S Cu Cu S S S S Cu Cu S Si Mg S S Mg Si S Cu Cu S S S S Cu Cu S Si Mg S S Mg Si S Cu Cu S S S S Cu Cu S Si Mg S S Mg Si S Cu Cu S S S S Cu Cu S Si Mg S S Mg Si S Cu Cu S S", "substrate_atoms": 144, "positions_from_the_learned_potential_A": [[-8.9, 2.12, 7.24], [-7.22, 4.0, 7.0], [-3.2, -0.04, 7.42], [-5.65, 1.02, 7.88], [-3.72, -1.51, 8.08], [-9.95, 3.78, 8.37], [-7.81, 2.22, 9.09], [-6.4, 1.17, 9.38], [-4.53, -1.29, 9.62], [-1.96, -0.23, 10.15], [-10.33, 1.76, 10.41], [-8.89, 3.89, 10.47], [-8.92, 0.15, 11.72], [-7.63, 2.23, 11.84], [-3.12, -2.15, 12.07], [-8.23, 5.14, 12.5], [-6.38, 2.81, 12.86], [-10.22, 1.68, 13.15], [-7.66, 0.28, 13.74], [-1.28, -0.85, 14.04], [-7.1, 3.14, 14.39], [-9.65, 4.12, 14.82], [-7.66, 6.02, 15.07], [-8.94, 1.78, 15.2], [-3.83, -1.89, 16.37], [-7.66, 0.2, 16.5], [-10.78, 2.1, 16.75], [-8.23, 3.07, 17.18], [-6.39, 0.74, 17.54], [-7.66, 5.93, 17.83], [-2.55, -1.79, 18.42], [-8.94, 3.4, 18.71], [-7.1, 1.07, 19.07], [-9.61, 2.03, 19.48], [-7.7, 3.98, 19.75], [-3.85, -0.3, 19.81], [-6.44, 2.3, 21.03], [-2.49, -1.87, 21.19], [-5.69, 0.06, 21.37], [-8.2, 1.15, 21.99], [-8.94, 5.04, 22.21], [-7.58, 3.93, 22.51], [-10.39, 2.44, 23.18], [-9.0, 1.4, 23.51], [-2.01, -1.06, 23.72], [-4.62, -0.17, 23.96], [-8.03, 2.14, 24.71], [-3.81, -2.21, 24.35], [-3.79, 2.12, 7.24], [-9.78, -2.32, 7.0], [-13.42, -0.04, 7.42], [-8.21, -5.3, 7.88], [-6.27, 4.81, 8.08], [-4.84, 3.78, 8.37], [-2.7, 2.22, 9.09], [-8.96, -5.15, 9.38], [-7.09, 5.04, 9.62], [-12.18, -0.23, 10.15], [-5.22, 1.76, 10.41], [-11.45, -2.43, 10.47], [-3.81, 0.15, 11.72], [-10.19, -4.1, 11.84], [-5.67, 4.17, 12.07], [-10.78, -1.18, 12.5], [-8.94, -3.51, 12.86], [-5.11, 1.68, 13.15], [-2.55, 0.28, 13.74], [-11.5, -0.85, 14.04], [-9.65, -3.18, 14.39], [-12.21, -2.21, 14.82], [-10.22, -0.3, 15.07], [-3.83, 1.78, 15.2], [-6.39, 4.43, 16.37], [-2.55, 0.2, 16.5], [-5.67, 2.1, 16.75], [-10.78, -3.25, 17.18], [-1.28, 0.74, 17.54], [-10.22, -0.39, 17.83], [-12.77, -1.79, 18.42], [-11.5, -2.92, 18.71], [-1.99, 1.07, 19.07], [-4.51, 2.03, 19.46], [-10.23, -2.36, 19.75], [-14.08, -0.29, 19.82], [-8.98, -4.01, 21.14], [-12.69, -1.93, 21.12], [-0.6, 0.08, 21.42], [-3.1, 1.21, 22.03], [-11.48, -1.33, 22.14], [-10.1, -2.39, 22.5], [-5.44, 2.39, 23.15], [-4.04, 1.35, 23.48], [-12.24, -1.13, 23.62], [-14.67, -0.1, 24.03], [-3.3, 2.09, 24.79], [-6.4, 4.05, 24.31], [-6.34, -4.2, 7.24], [-4.67, -2.32, 7.0], [-8.31, -0.04, 7.42], [-10.76, 1.02, 7.88], [-8.83, -1.51, 8.08], [-7.4, -2.55, 8.37], [-5.26, -4.11, 9.09], [-11.51, 1.17, 9.38], [-9.64, -1.29, 9.62], [-7.07, -0.23, 10.15], [-7.77, -4.56, 10.41], [-6.34, -2.43, 10.47], [-14.03, 0.15, 11.72], [-5.08, -4.1, 11.84], [-8.23, -2.15, 12.07], [-5.67, -1.18, 12.5], [-11.5, 2.81, 12.86], [-7.66, -4.64, 13.15], [-12.77, 0.28, 13.74], [-6.39, -0.85, 14.04], [-4.54, -3.18, 14.39], [-7.1, -2.21, 14.82], [-5.11, -0.3, 15.07], [-6.39, -4.54, 15.2], [-8.94, -1.89, 16.37], [-12.77, 0.2, 16.5], [-8.23, -4.23, 16.75], [-5.67, -3.25, 17.18], [-11.5, 0.74, 17.54], [-5.11, -0.39, 17.83], [-7.66, -1.79, 18.42], [-6.39, -2.92, 18.71], [-12.21, 1.07, 19.07], [-7.06, -4.3, 19.46], [-5.11, -2.36, 19.74], [-8.97, -0.32, 19.82], [-11.53, 2.31, 21.08], [-7.55, -1.9, 21.17], [-10.81, 0.07, 21.38], [-13.33, 1.16, 21.95], [-6.36, -1.31, 22.2], [-5.05, -2.44, 22.51], [-7.86, -3.91, 23.26], [-6.44, -4.94, 23.49], [-7.16, -1.12, 23.7], [-9.63, -0.05, 24.09], [-5.4, -4.29, 24.7], [-8.95, -2.15, 24.37], [-4.24, 2.61, 43.4], [-7.72, -3.71, 43.39], [-11.79, -1.58, 42.77], [-7.83, -1.58, 42.76], [-13.64, -0.32, 42.59], [-5.98, 1.87, 42.41], [-9.82, -4.44, 42.27], [-9.81, -0.64, 42.22], [-5.98, 2.48, 40.34], [-13.64, -1.34, 40.31], [-9.81, -1.31, 40.17], [-9.81, -3.46, 40.01], [-11.73, 1.81, 39.27], [-7.89, 1.8, 39.27], [-11.56, -0.5, 39.2], [-8.07, -0.5, 39.2], [-4.24, 2.67, 37.12], [-7.72, -3.66, 37.12], [-11.71, -1.34, 37.05], [-7.88, -1.35, 37.05], [-13.64, -0.29, 36.28], [-5.98, 1.86, 36.14], [-9.82, -4.47, 36.02], [-9.8, -0.64, 35.97], [-5.97, 2.52, 34.1], [-13.65, -1.31, 34.06], [-9.81, -1.3, 33.93], [-9.81, -3.46, 33.79], [-11.71, 1.8, 33.02], [-7.88, 1.83, 33.02], [-11.56, -0.5, 32.95], [-8.07, -0.49, 32.95], [-4.25, 2.63, 30.83], [-7.7, -3.67, 30.87], [-11.73, -1.4, 30.82], [-7.91, -1.37, 30.81], [-13.63, -0.31, 30.1], [-5.97, 1.81, 29.8], [-2.14, 1.76, 29.84], [-9.84, -0.63, 29.81], [-5.96, 2.42, 27.72], [-13.64, -1.39, 27.91], [-9.82, -1.3, 27.78], [-9.79, -3.47, 27.64], [-12.4, 1.23, 26.35], [-7.99, 1.78, 26.75], [-11.58, -0.77, 26.68], [-8.08, -0.53, 26.83], [-11.9, 2.61, 43.4], [-7.72, 2.61, 43.39], [-4.13, -1.58, 42.77], [-7.83, 4.75, 42.76], [-5.98, -0.32, 42.59], [-5.98, -4.45, 42.41], [-9.81, 1.89, 42.27], [-2.15, -0.64, 42.22], [-5.98, -3.84, 40.34], [-5.98, -1.34, 40.31], [-2.15, -1.31, 40.17], [-9.81, 2.86, 40.01], [-4.07, 1.81, 39.27], [-7.89, -4.52, 39.27], [-3.89, -0.5, 39.2], [-8.07, 5.82, 39.2], [-11.9, 2.67, 37.12], [-7.72, 2.66, 37.12], [-4.04, -1.34, 37.05], [-7.88, 4.97, 37.05], [-5.97, -0.29, 36.28], [-5.98, -4.46, 36.14], [-9.82, 1.85, 36.02], [-2.13, -0.64, 35.97], [-5.97, -3.81, 34.1], [-5.99, -1.31, 34.06], [-2.15, -1.3, 33.93], [-9.81, 2.86, 33.79], [-4.04, 1.8, 33.02], [-7.88, -4.5, 33.02], [-3.89, -0.5, 32.95], [-8.07, 5.83, 32.95], [-11.88, 2.64, 30.86], [-7.7, 2.62, 30.81], [-4.08, -1.39, 30.82], [-7.84, 4.92, 30.83], [-5.98, -0.33, 30.08], [-5.96, -4.49, 29.89], [-9.8, 1.85, 29.66], [-2.12, -0.73, 29.83], [-5.95, -3.84, 27.84], [-5.97, -1.34, 27.86], [-2.12, -1.35, 27.77], [-9.89, 2.86, 27.45], [-3.94, 1.78, 26.71], [-7.96, -4.72, 27.34], [-3.87, -0.5, 26.89], [-8.06, 5.76, 26.82]], "relaxed_positions_A": [[-8.9, 2.12, 7.24], [-7.22, 4.0, 7.0], [-3.2, -0.04, 7.42], [-5.65, 1.02, 7.88], [-3.72, -1.51, 8.08], [-9.95, 3.78, 8.37], [-7.81, 2.22, 9.09], [-6.4, 1.17, 9.38], [-4.53, -1.29, 9.62], [-1.96, -0.23, 10.15], [-10.33, 1.76, 10.41], [-8.89, 3.89, 10.47], [-8.92, 0.15, 11.72], [-7.63, 2.23, 11.84], [-3.12, -2.15, 12.07], [-8.23, 5.14, 12.5], [-6.38, 2.81, 12.86], [-10.22, 1.68, 13.15], [-7.66, 0.28, 13.74], [-1.28, -0.85, 14.04], [-7.1, 3.14, 14.39], [-9.65, 4.12, 14.82], [-7.66, 6.02, 15.07], [-8.94, 1.78, 15.2], [-3.83, -1.89, 16.37], [-7.66, 0.2, 16.5], [-10.78, 2.1, 16.75], [-8.23, 3.07, 17.18], [-6.39, 0.74, 17.54], [-7.66, 5.93, 17.83], [-2.55, -1.79, 18.42], [-8.94, 3.4, 18.71], [-7.1, 1.07, 19.07], [-9.62, 2.02, 19.47], [-7.7, 3.99, 19.75], [-3.85, -0.29, 19.84], [-6.45, 2.31, 21.04], [-2.49, -1.86, 21.2], [-5.69, 0.07, 21.37], [-8.2, 1.15, 21.96], [-8.94, 5.04, 22.21], [-7.59, 3.92, 22.52], [-10.39, 2.45, 23.18], [-9.01, 1.39, 23.49], [-2.02, -1.06, 23.72], [-4.64, -0.19, 23.93], [-8.04, 2.11, 24.69], [-3.81, -2.2, 24.36], [-3.79, 2.12, 7.24], [-9.78, -2.32, 7.0], [-13.42, -0.04, 7.42], [-8.21, -5.3, 7.88], [-6.27, 4.81, 8.08], [-4.84, 3.78, 8.37], [-2.7, 2.22, 9.09], [-8.96, -5.15, 9.38], [-7.09, 5.04, 9.62], [-12.18, -0.23, 10.15], [-5.22, 1.76, 10.41], [-11.45, -2.43, 10.47], [-3.81, 0.15, 11.72], [-10.19, -4.1, 11.84], [-5.67, 4.17, 12.07], [-10.78, -1.18, 12.5], [-8.94, -3.51, 12.86], [-5.11, 1.68, 13.15], [-2.55, 0.28, 13.74], [-11.5, -0.85, 14.04], [-9.65, -3.18, 14.39], [-12.21, -2.21, 14.82], [-10.22, -0.3, 15.07], [-3.83, 1.78, 15.2], [-6.39, 4.43, 16.37], [-2.55, 0.2, 16.5], [-5.67, 2.1, 16.75], [-10.78, -3.25, 17.18], [-1.28, 0.74, 17.54], [-10.22, -0.39, 17.83], [-12.77, -1.79, 18.42], [-11.5, -2.92, 18.71], [-1.99, 1.07, 19.07], [-4.52, 2.02, 19.45], [-10.23, -2.36, 19.75], [-14.08, -0.27, 19.84], [-8.98, -4.0, 21.15], [-12.69, -1.93, 21.12], [-0.59, 0.08, 21.41], [-3.1, 1.2, 22.0], [-11.48, -1.33, 22.14], [-10.1, -2.4, 22.51], [-5.45, 2.39, 23.15], [-4.06, 1.34, 23.46], [-12.25, -1.14, 23.62], [-14.69, -0.13, 23.99], [-3.3, 2.05, 24.77], [-6.41, 4.05, 24.32], [-6.34, -4.2, 7.24], [-4.67, -2.32, 7.0], [-8.31, -0.04, 7.42], [-10.76, 1.02, 7.88], [-8.83, -1.51, 8.08], [-7.4, -2.55, 8.37], [-5.26, -4.11, 9.09], [-11.51, 1.17, 9.38], [-9.64, -1.29, 9.62], [-7.07, -0.23, 10.15], [-7.77, -4.56, 10.41], [-6.34, -2.43, 10.47], [-14.03, 0.15, 11.72], [-5.08, -4.1, 11.84], [-8.23, -2.15, 12.07], [-5.67, -1.18, 12.5], [-11.5, 2.81, 12.86], [-7.66, -4.64, 13.15], [-12.77, 0.28, 13.74], [-6.39, -0.85, 14.04], [-4.54, -3.18, 14.39], [-7.1, -2.21, 14.82], [-5.11, -0.3, 15.07], [-6.39, -4.54, 15.2], [-8.94, -1.89, 16.37], [-12.77, 0.2, 16.5], [-8.23, -4.23, 16.75], [-5.67, -3.25, 17.18], [-11.5, 0.74, 17.54], [-5.11, -0.39, 17.83], [-7.66, -1.79, 18.42], [-6.39, -2.92, 18.71], [-12.21, 1.07, 19.07], [-7.06, -4.3, 19.46], [-5.12, -2.36, 19.73], [-8.97, -0.3, 19.85], [-11.54, 2.31, 21.09], [-7.56, -1.89, 21.19], [-10.81, 0.07, 21.37], [-13.33, 1.16, 21.93], [-6.35, -1.3, 22.21], [-5.05, -2.44, 22.51], [-7.85, -3.91, 23.27], [-6.44, -4.96, 23.49], [-7.16, -1.12, 23.71], [-9.64, -0.07, 24.05], [-5.4, -4.35, 24.69], [-8.96, -2.14, 24.38], [-4.24, 2.6, 43.41], [-7.72, -3.72, 43.41], [-11.79, -1.6, 42.78], [-7.83, -1.59, 42.78], [-13.64, -0.33, 42.61], [-5.98, 1.85, 42.43], [-9.81, -4.45, 42.29], [-9.81, -0.66, 42.23], [-5.98, 2.47, 40.35], [-13.64, -1.35, 40.32], [-9.81, -1.33, 40.18], [-9.81, -3.47, 40.03], [-11.73, 1.79, 39.29], [-7.89, 1.79, 39.29], [-11.56, -0.51, 39.22], [-8.07, -0.51, 39.22], [-4.24, 2.65, 37.14], [-7.72, -3.67, 37.13], [-11.71, -1.36, 37.07], [-7.88, -1.37, 37.07], [-13.64, -0.31, 36.29], [-5.98, 1.85, 36.16], [-9.82, -4.49, 36.03], [-9.8, -0.66, 35.98], [-5.96, 2.5, 34.12], [-13.65, -1.33, 34.07], [-9.81, -1.32, 33.94], [-9.81, -3.47, 33.81], [-11.71, 1.79, 33.03], [-7.88, 1.81, 33.04], [-11.56, -0.52, 32.97], [-8.07, -0.51, 32.97], [-4.26, 2.63, 30.84], [-7.71, -3.67, 30.88], [-11.75, -1.41, 30.84], [-7.9, -1.38, 30.83], [-13.64, -0.3, 30.1], [-5.98, 1.82, 29.82], [-2.15, 1.75, 29.84], [-9.84, -0.63, 29.81], [-5.96, 2.43, 27.73], [-13.62, -1.38, 27.93], [-9.83, -1.3, 27.79], [-9.79, -3.48, 27.64], [-12.32, 1.31, 26.41], [-7.97, 1.76, 26.71], [-11.57, -0.76, 26.66], [-8.08, -0.54, 26.82], [-11.9, 2.6, 43.41], [-7.72, 2.6, 43.41], [-4.13, -1.6, 42.78], [-7.83, 4.73, 42.78], [-5.98, -0.33, 42.61], [-5.98, -4.47, 42.43], [-9.81, 1.87, 42.29], [-2.14, -0.66, 42.23], [-5.98, -3.85, 40.35], [-5.98, -1.35, 40.32], [-2.14, -1.33, 40.18], [-9.81, 2.85, 40.03], [-4.06, 1.79, 39.29], [-7.89, -4.53, 39.29], [-3.89, -0.51, 39.22], [-8.06, 5.81, 39.22], [-11.9, 2.65, 37.14], [-7.72, 2.65, 37.13], [-4.04, -1.36, 37.07], [-7.87, 4.95, 37.07], [-5.97, -0.31, 36.29], [-5.98, -4.48, 36.16], [-9.81, 1.84, 36.03], [-2.13, -0.66, 35.98], [-5.96, -3.82, 34.12], [-5.98, -1.33, 34.07], [-2.15, -1.32, 33.94], [-9.81, 2.85, 33.81], [-4.04, 1.79, 33.03], [-7.88, -4.51, 33.04], [-3.89, -0.52, 32.97], [-8.07, 5.82, 32.97], [-11.88, 2.63, 30.87], [-7.72, 2.62, 30.81], [-4.09, -1.4, 30.84], [-7.85, 4.91, 30.84], [-5.98, -0.32, 30.08], [-5.96, -4.48, 29.91], [-9.82, 1.86, 29.66], [-2.13, -0.74, 29.82], [-5.96, -3.83, 27.85], [-5.98, -1.33, 27.88], [-2.12, -1.35, 27.76], [-9.89, 2.85, 27.42], [-3.93, 1.77, 26.71], [-7.96, -4.72, 27.31], [-3.87, -0.51, 26.86], [-8.04, 5.75, 26.81]], "largest_force_eV_per_A": 0.064}, "notes_on_the_results": {"known_limit": "Our DFT code often warns that a k-mesh, which is shifted off Γ, lacks the crystal's symmetry. For 107 bulk crystals with that warning, the HSE06 gaps were within 0.1 eV of VASP's. Its effect on the slabs is untested. C2/c BiVO₄'s gap here, which adds spin–orbit shifts from r²SCAN in VASP to HSE06's edges at a set of k-points, is probably wider than HSE06's own. ", "warnings": ["In the slab of Cu₂MgSiS₄, the elements' potentials have shifted from the bulk's by amounts that differ by 0.25 eV, and their mean places its edges."]}, "run_times": ["structure search with the learned potential PET-MAD and D3 (240 atoms): 571 s on 16 vCPUs (Intel Xeon).", "r²SCAN+rVV10 potentials and edges of a bulk crystal in our DFT code, 2 runs (12 to 16 atoms): 7 to 19 s each on 16 vCPUs (AMD EPYC, Intel Xeon).", "HSE06 band edges of a bulk crystal in our DFT code, 2 runs (12 to 16 atoms): 14 to 22 s each on 16 vCPUs (AMD EPYC, Intel Xeon).", "r²SCAN+rVV10 relaxation of a slab in our DFT code, 3 runs (96 to 240 atoms): 89 to 1,384 s each on 16 vCPUs (AMD EPYC, Intel Xeon).", "r²SCAN+rVV10 single point of a slab in our DFT code, 3 runs (96 to 240 atoms): 31 to 516 s each on 16 vCPUs (AMD EPYC, Intel Xeon)."]}